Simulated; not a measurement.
{"property": "how strain changes a point defect's energies", "host": "4H-SiC", "formula": "SiC", "defect": "an interstitial H", "symbol": "H_i", "method": "Plane-wave PAW DFT, in a supercell of 160 sites with one k-point away from Γ, Gaussian smearing of 0.01 eV and no symmetry, at 0 K and without vibrations, dispersion or spin–orbit coupling. Each charge starts from its own lowest site, structure and spin, which a search of many sites, rebonded shapes and random moves had found in r²SCAN and HSE06, without strain and with an older build. HSE06 relaxed the atoms to 0.005 eV/Å without strain, and to 0.01 at each strain of the series. DD-r²SCAN and r²SCAN each moved the atoms again, without strain. Each method has its own lattice and elastic constants, and its cutoff's middle is 510 eV in HSE06, 570 eV in DD-r²SCAN and 570 eV in r²SCAN. DD-r²SCAN is a dielectric-dependent global hybrid on r²SCAN, whose 15.1% of exact exchange is the inverse of r²SCAN's optical permittivity. G₀W₀ gives only the slope of the host's gap, on r²SCAN's orbitals and lattice and among 6×6×2 k-points. Each relaxed cell was searched for lower electronic states. A strained one starts from the unstrained structure and magnetic order, so another form may come lower under strain. Dipoles come from the stress less the perfect supercell's, averaged over the defect's own symmetry. Charged formation energies have Kumagai and Oba's correction, with r²SCAN's static permittivity and its slope in the strain. Their dipoles take the band edge's own slope, in place of the program's estimated offset.", "known_error": "Against measurements, and as a share of their mean size, HSE06 missed the volumes of 12 dopants in Si, Ge, GaAs and diamond by 20% on average, the pressure shifts of 16 levels in Si, Ge, GaAs and InP by 19%, and the traceless dipoles of 6 defects in Si and diamond by 26%, with every clear sign right. Most of those levels' shifts are largely the band's own. No other host was checked, and so no oxide or nitride.", "definitions": "Strain and stress are positive in tension. The conventional cell's a lies along x and its b in the plane of x and y, and tensors are listed as xx, yy, zz, yz, xz and xy. The elastic dipole is minus the formation energy's slope in the strain, with the atoms' chemical potentials fixed. The relaxation volume is that energy's slope in the pressure, where 1 Å³ is 6.24 meV/GPa. It's the crystal's change of volume at a fixed number of sites. An atom's listed neighbours are only its nearest, and may leave out bonds that are over about a tenth longer. A charged defect's values depend on where its electrons go, and have the Fermi level tied to the valence band's top unless they name the conduction band. Where a strain splits either edge, dipoles and slopes take its mean, while the series takes the highest valence state and the lowest conduction one. Under biaxial strain the crystal is a film on the named plane with a free face, and under uniaxial stress a bar along the named direction with free sides, both by linear elasticity. Slopes are for the printed orientation under each equivalent plane or direction. The series takes at each sign the one that lowers the energy most, as if the defect could turn. Each charge is oriented and turned by itself, so the difference of two charges' printed slopes needn't be a level's. The values hold only for the printed form and its copies under the host's symmetry. Any form on an unlike site or along an unlike bond (basal instead of along c, or the reverse) wasn't strained, though it can lie close in energy and have slopes of the other sign.", "notes": [], "host_crystal": {"space_group": "P6_3mc", "a_b_c_Å": {"HSE06": [3.073, 3.073, 10.056], "DD-r²SCAN": [3.069, 3.069, 10.048], "r²SCAN": [3.078, 3.078, 10.077]}, "volume_per_atom_Å3": {"HSE06": 10.28, "DD-r²SCAN": 10.25, "r²SCAN": 10.33}, "bulk_modulus_GPa": {"HSE06": 232, "DD-r²SCAN": 235, "r²SCAN": 227}, "elastic_constants_in_HSE06_GPa": {"C11": 528, "C12": 115, "C13": 57, "C33": 577, "C44": 171, "C66": 207}, "band_gap_eV": {"HSE06": 3.15, "DD-r²SCAN": 3.51, "r²SCAN": 2.61}, "gap_under_pressure_meV_per_GPa": {"HSE06": 2.3, "DD-r²SCAN": 3.0, "r²SCAN": 2.3, "G₀W₀": 4.4}, "dipole_to_add_per_unit_charge_for_the_conduction_band_in_HSE06_eV": [-2.6, -2.6, 6.8, 0.0, 0.0, 0.0]}, "states": [{"charge": 1, "net_spin_μB": 0, "structure_in_HSE06": {"point_group_within_0.1_Å": "m", "in_words": "One H lies between the sites, with 1 C at 1.11 Å.", "nearest_atoms_Å": ["H 0.00 0.00 0.00", "C -0.03 -1.10 0.11"]}, "Bader_charges_and_volumes_in_HSE06": "H +0.12 e and 2.4 Å³; the perfect host's C -2.86 e and 16.3 Å³; the perfect host's Si +2.86 e and 4.3 Å³", "elastic_dipole_eV": {"HSE06": [6.9, 0.7, 0.7, 1.1, 0.0, 0.0], "DD-r²SCAN": [7.1, 0.8, 0.8, 1.0, 0.0, 0.0], "r²SCAN": [7.2, 1.0, 0.8, 1.0, 0.0, 0.0]}, "relaxation_volume_Å3": {"HSE06": 1.9, "DD-r²SCAN": 1.9, "r²SCAN": 2.1}, "relaxation_volume_with_the_Fermi_level_at_the_conduction_band_Å3": {"HSE06": 2.3, "DD-r²SCAN": 2.4, "r²SCAN": 2.5}, "slopes_of_the_formation_energy": {"meV_per_%_of_biaxial_strain": {"(0 0 1)": {"HSE06": -74, "DD-r²SCAN": -77, "r²SCAN": -81}}, "meV_per_%_of_strain_under_uniaxial_stress": {"[1 0 0]": {"HSE06": -67, "DD-r²SCAN": -69, "r²SCAN": -69}, "[1 1 0], [0 1 0]": {"HSE06": -11, "DD-r²SCAN": -12, "r²SCAN": -14}}}}, {"charge": -1, "net_spin_μB": 0, "structure_in_HSE06": {"point_group_within_0.1_Å": "3m", "in_words": "One H lies between the sites, with 4 Si at 1.79 to 1.81 Å.", "nearest_atoms_Å": ["H 0.00 0.00 0.00", "Si 0.00 0.00 1.79", "Si 0.00 -1.70 -0.62", "Si -1.47 0.85 -0.62", "Si 1.47 0.85 -0.62"]}, "Bader_charges_and_volumes_in_HSE06": "H -0.74 e and 4.4 Å³", "elastic_dipole_eV": {"HSE06": [2.2, 2.2, 7.0, 0.0, 0.0, 0.0], "DD-r²SCAN": [2.2, 2.2, 7.0, 0.0, 0.0, 0.0], "r²SCAN": [2.1, 2.1, 6.9, 0.0, 0.0, 0.0]}, "relaxation_volume_Å3": {"HSE06": 2.6, "DD-r²SCAN": 2.6, "r²SCAN": 2.6}, "relaxation_volume_with_the_Fermi_level_at_the_conduction_band_Å3": {"HSE06": 2.3, "DD-r²SCAN": 2.2, "r²SCAN": 2.2}, "slopes_of_the_formation_energy": {"meV_per_%_of_biaxial_strain": {"(0 0 1)": {"HSE06": -30, "DD-r²SCAN": -32, "r²SCAN": -29}}, "meV_per_%_of_strain_under_uniaxial_stress": {"[1 0 0], [1 1 0], [0 1 0]": {"HSE06": -12, "DD-r²SCAN": -13, "r²SCAN": -12}}}}], "levels": [{"transition": "(+1/-1)", "above_the_valence_band_eV": {"HSE06": 1.77, "DD-r²SCAN": 1.88, "r²SCAN": 1.34}, "growth_of_its_distance_from_the_valence_band_meV_per_GPa": {"HSE06": 2, "DD-r²SCAN": 2, "r²SCAN": 2}, "growth_of_its_distance_from_the_conduction_band_meV_per_GPa": {"HSE06": 0, "DD-r²SCAN": 1, "r²SCAN": 1}}], "agreement_of_the_methods": "Each of the defect's volumes and slopes has 3 methods. Of the 9 that aren't close to zero, they agree on every sign, and their range is a median 9% of the largest size. They agree on the order of the charges' volumes.", "series_in_HSE06": {"hydrostatic_pressure": {"volume_change_%": [-1.5, 0.0, 1.5], "pressure_GPa": [3.6, 0.0, -3.38], "band_gap_eV": [3.153, 3.146, 3.138], "charge_+1": {"change_in_formation_energy_meV": [42, 0, -41], "the_same_at_the_conduction_band_meV": [49, 0, -49], "mean_distance_from_H_to_its_1_nearest_C_Å": [1.11, 1.11, 1.111]}, "charge_-1": {"change_in_formation_energy_meV": [57, 0, -57], "mean_distance_from_H_to_its_4_nearest_Si_Å": [1.796, 1.804, 1.813]}, "(+1/-1)_above_the_valence_band_eV": [1.78, 1.772, 1.764]}, "biaxial_strain_on_(0 0 1)": {"strain_%": [-2.0, -1.0, 0.0, 1.0, 2.0], "stress_GPa": [-13.7, -6.58, 0.0, 6.06, 11.62], "volume_change_per_unit_strain": 1.8, "band_gap_eV": [2.986, 3.073, 3.146, 3.145, 3.042], "rise_of_the_valence_top_beyond_its_mean_slope_meV": [13, 3, 0, 64, 161], "charge_+1": {"change_in_formation_energy_meV": [153, 75, 0, -14, -2], "the_same_at_the_conduction_band_meV": [-7, 2, 0, -15, -106], "mean_distance_from_H_to_its_1_nearest_C_Å": [1.106, 1.108, 1.11, 1.112, 1.114]}, "charge_-1": {"change_in_formation_energy_meV": [33, 24, 0, -97, -234], "mean_distance_from_H_to_its_4_nearest_Si_Å": [1.785, 1.795, 1.804, 1.815, 1.826]}, "(+1/-1)_above_the_valence_band_eV": [1.712, 1.747, 1.772, 1.731, 1.656]}, "uniaxial_stress_along_[1 0 0]_unless_another_is_named": {"strain_%": [-1.0, 0.0, 1.0], "stress_GPa": [-5.12, 0.0, 4.87], "volume_change_per_unit_strain": 0.71, "band_gap_eV": [3.04, 3.146, 3.069], "rise_of_the_valence_top_beyond_its_mean_slope_meV": [55, 0, 50], "charge_+1": {"direction": ["[1 1 0]", null, "[1 0 0]"], "change_in_formation_energy_meV": [62, 0, -19], "the_same_at_the_conduction_band_meV": [-44, 0, -96], "mean_distance_from_H_to_its_1_nearest_C_Å": [1.109, 1.11, 1.11]}, "charge_-1": {"change_in_formation_energy_meV": [-45, 0, -62], "mean_distance_from_H_to_its_4_nearest_Si_Å": [1.801, 1.804, 1.809]}, "(+1/-1)_above_the_valence_band_eV": [1.719, 1.772, 1.751]}}, "run_times": ["HSE06 relaxation and search for lower states of the perfect supercell, in the DFT code (160 atoms): 21 s on one H100.", "HSE06 relaxation and search for lower states, in the DFT code (161 atoms): 26 s on one H100.", "HSE06 relaxations and searches for lower states under strain of the perfect supercell, in the DFT code, 4 runs (160 atoms): 33 to 60 s each on one H200.", "HSE06 relaxations and searches for lower states under strain, in the DFT code, 2 runs (161 atoms): 116 to 127 s each on one H200.", "HSE06 relaxation and search for lower states, in the DFT code (161 atoms): 30 s on one H200.", "DD-r²SCAN relaxation and search for lower states of the perfect supercell, in the DFT code (160 atoms): 26 s on one H100.", "DD-r²SCAN relaxation and search for lower states, in the DFT code, 2 runs (161 atoms): 33 to 39 s each on one H200.", "r²SCAN relaxation and search for lower states of the perfect supercell, in the DFT code (160 atoms): 89 s on 8 vCPUs (AMD EPYC).", "r²SCAN relaxation and search for lower states, in the DFT code, 2 runs (161 atoms): 59 to 67 s each on 8 vCPUs (AMD EPYC)."]}